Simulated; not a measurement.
{"series": "On Ir(111) with an adatom, one Ir atom takes one acac after another", "what_changes": "their number", "about": "These values are gathered from the members' own records, and the series may have further members that aren't given here. A pair of members is compared in the methods that have both. The methods disagree on it if two put it in opposite orders, each by more than any stated margin, and it's otherwise too close to tell if one is within that margin. Signs are counted likewise. A percentage is null where the mean size is within the margin. Agreement between methods doesn't show that they're right.", "quantities": [{"quantity": "the energy to take up the last ligand from its acid, in eV", "methods_and_checks": ["A model of a step in thermal atomic layer etching. Materials and reagents are varied systematically, so this pair needn't be a known or workable etch. Each value is the energy of its equation's right side less the left, so a large positive one is a very unfavourable step. What isn't in square brackets is a gas. Each gas is the one written molecule, though some would condense or form dimers, as those of Al and Ga do strongly. Plane-wave PAW DFT, with no zero-point terms. Learned potentials proposed the structures, r²SCAN+rVV10 converged them, and any other method is a single point on those. RPBE has no dispersion term, so can put a state that dispersion binds, as it does a large adsorbed molecule, far too high. This sort of step hasn't been checked against measurements on surfaces."], "members": [{"member": "1", "note": "[surface] + Hacac → [Ir with 1 acac] + 0.5 H₂. acac is acetylacetonate.", "r²SCAN+rVV10": -2.02, "rev-vdW-DF2": -1.73, "RPBE": -1.06}, {"member": "2", "note": "[Ir with 1 acac] + Hacac → [Ir with 2 acac] + 0.5 H₂. A ligand's carbon atoms bond to the terrace. acac is acetylacetonate.", "r²SCAN+rVV10": -1.63, "rev-vdW-DF2": -1.16, "RPBE": 1.13}, {"member": "3", "note": "[Ir with 2 acac] + Hacac → [Ir with 3 acac] + 0.5 H₂. A ligand's carbon atoms bond to the terrace. acac is acetylacetonate.", "r²SCAN+rVV10": -1.13, "rev-vdW-DF2": -0.75, "RPBE": 1.8}], "agreement": {"margin": 0.03, "all methods but RPBE": {"on_each_member's_sign": {"agree": 3, "disagree": 0}, "on_each_pair's_order": {"agree": 3, "disagree": 0}}, "all methods": {"on_each_member's_sign": {"agree": 1, "disagree": 2}, "on_each_pair's_order": {"agree": 3, "disagree": 0}}, "rev-vdW-DF2 against r²SCAN+rVV10": {"on_each_member's_sign": {"agree": 3, "disagree": 0}, "on_each_pair's_order": {"agree": 3, "disagree": 0}, "mean_difference": 0.38, "mean_absolute_difference_as_percent_of_the_mean_size": 23.8, "mean_absolute_difference_in_changes_between_members_as_percent_of_their_mean_size": 20.2}, "RPBE against r²SCAN+rVV10": {"on_each_member's_sign": {"agree": 1, "disagree": 2}, "on_each_pair's_order": {"agree": 3, "disagree": 0}, "mean_difference": 2.22, "mean_absolute_difference_as_percent_of_the_mean_size": 139.1, "mean_absolute_difference_in_changes_between_members_as_percent_of_their_mean_size": 221.3}}}, {"quantity": "the energy for the atom to leave with its ligands, in eV", "methods_and_checks": ["A model of a step in thermal atomic layer etching. Materials and reagents are varied systematically, so this pair needn't be a known or workable etch. Each value is the energy of its equation's right side less the left, so a large positive one is a very unfavourable step. What isn't in square brackets is a gas. Each gas is the one written molecule, though some would condense or form dimers, as those of Al and Ga do strongly. Plane-wave PAW DFT, with no zero-point terms. Learned potentials proposed the structures, r²SCAN+rVV10 converged them, and any other method is a single point on those. RPBE has no dispersion term, so can put a state that dispersion binds, as it does a large adsorbed molecule, far too high. This sort of step hasn't been checked against measurements on surfaces."], "members": [{"member": "1", "note": "[Ir with 1 acac] → [flat surface] + Ir(acac).", "r²SCAN+rVV10": 5.68, "rev-vdW-DF2": 5.28, "RPBE": 4.21}, {"member": "2", "note": "[Ir with 2 acac] → [flat surface] + Ir(acac)₂. A ligand's carbon atoms bond to the terrace.", "r²SCAN+rVV10": 4.26, "rev-vdW-DF2": 3.64, "RPBE": 0.75}, {"member": "3", "note": "[Ir with 3 acac] → [flat surface] + Ir(acac)₃. A ligand's carbon atoms bond to the terrace.", "r²SCAN+rVV10": 3.91, "rev-vdW-DF2": 3.03, "RPBE": -1.78}], "agreement": {"margin": 0.03, "all methods but RPBE": {"on_each_member's_sign": {"agree": 3, "disagree": 0}, "on_each_pair's_order": {"agree": 3, "disagree": 0}}, "all methods": {"on_each_member's_sign": {"agree": 2, "disagree": 1}, "on_each_pair's_order": {"agree": 3, "disagree": 0}}, "rev-vdW-DF2 against r²SCAN+rVV10": {"on_each_member's_sign": {"agree": 3, "disagree": 0}, "on_each_pair's_order": {"agree": 3, "disagree": 0}, "mean_difference": -0.633, "mean_absolute_difference_as_percent_of_the_mean_size": 13.7, "mean_absolute_difference_in_changes_between_members_as_percent_of_their_mean_size": 27.1}, "RPBE against r²SCAN+rVV10": {"on_each_member's_sign": {"agree": 2, "disagree": 1}, "on_each_pair's_order": {"agree": 3, "disagree": 0}, "mean_difference": -3.56, "mean_absolute_difference_as_percent_of_the_mean_size": 77.0, "mean_absolute_difference_in_changes_between_members_as_percent_of_their_mean_size": 238.4}}}, {"quantity": "the energy of the whole removal from this site, in eV", "methods_and_checks": ["A model of a step in thermal atomic layer etching. Materials and reagents are varied systematically, so this pair needn't be a known or workable etch. Each value is the energy of its equation's right side less the left, so a large positive one is a very unfavourable step. What isn't in square brackets is a gas. Each gas is the one written molecule, though some would condense or form dimers, as those of Al and Ga do strongly. Plane-wave PAW DFT, with no zero-point terms. Learned potentials proposed the structures, r²SCAN+rVV10 converged them, and any other method is a single point on those. RPBE has no dispersion term, so can put a state that dispersion binds, as it does a large adsorbed molecule, far too high. This sort of step hasn't been checked against measurements on surfaces."], "members": [{"member": "1", "note": "[surface] + Hacac → [flat surface] + Ir(acac) + 0.5 H₂.", "r²SCAN+rVV10": 3.66, "rev-vdW-DF2": 3.55, "RPBE": 3.15}, {"member": "2", "note": "[surface] + 2 Hacac → [flat surface] + Ir(acac)₂ + H₂.", "r²SCAN+rVV10": 0.61, "rev-vdW-DF2": 0.76, "RPBE": 0.81}, {"member": "3", "note": "[surface] + 3 Hacac → [flat surface] + Ir(acac)₃ + 1.5 H₂.", "r²SCAN+rVV10": -0.87, "rev-vdW-DF2": -0.61, "RPBE": 0.08}], "agreement": {"margin": 0.03, "all methods but RPBE": {"on_each_member's_sign": {"agree": 3, "disagree": 0}, "on_each_pair's_order": {"agree": 3, "disagree": 0}}, "all methods": {"on_each_member's_sign": {"agree": 2, "disagree": 1}, "on_each_pair's_order": {"agree": 3, "disagree": 0}}, "rev-vdW-DF2 against r²SCAN+rVV10": {"on_each_member's_sign": {"agree": 3, "disagree": 0}, "on_each_pair's_order": {"agree": 3, "disagree": 0}, "mean_difference": 0.1, "mean_absolute_difference_as_percent_of_the_mean_size": 10.1, "mean_absolute_difference_in_changes_between_members_as_percent_of_their_mean_size": 8.2}, "RPBE against r²SCAN+rVV10": {"on_each_member's_sign": {"agree": 2, "disagree": 1}, "on_each_pair's_order": {"agree": 3, "disagree": 0}, "mean_difference": 0.213, "mean_absolute_difference_as_percent_of_the_mean_size": 32.3, "mean_absolute_difference_in_changes_between_members_as_percent_of_their_mean_size": 32.2}}}, {"quantity": "the energy of the whole removal from the bulk crystal, in eV", "methods_and_checks": ["A model of a step in thermal atomic layer etching. Materials and reagents are varied systematically, so this pair needn't be a known or workable etch. Each value is the energy of its equation's right side less the left, so a large positive one is a very unfavourable step. What isn't in square brackets is a gas. Each gas is the one written molecule, though some would condense or form dimers, as those of Al and Ga do strongly. Plane-wave PAW DFT, with no zero-point terms. Learned potentials proposed the structures, r²SCAN+rVV10 converged them, and any other method is a single point on those. RPBE has no dispersion term, so can put a state that dispersion binds, as it does a large adsorbed molecule, far too high. This sort of step hasn't been checked against measurements on surfaces."], "members": [{"member": "1", "note": "[Ir's share of the crystal] + Hacac → Ir(acac) + 0.5 H₂.", "r²SCAN+rVV10": 5.8, "rev-vdW-DF2": 5.53, "RPBE": 4.94}, {"member": "2", "note": "[Ir's share of the crystal] + 2 Hacac → Ir(acac)₂ + H₂.", "r²SCAN+rVV10": 2.75, "rev-vdW-DF2": 2.74, "RPBE": 2.6}, {"member": "3", "note": "[Ir's share of the crystal] + 3 Hacac → Ir(acac)₃ + 1.5 H₂.", "r²SCAN+rVV10": 1.27, "rev-vdW-DF2": 1.38, "RPBE": 1.87}], "agreement": {"margin": 0.03, "all methods but RPBE": {"on_each_member's_sign": {"agree": 3, "disagree": 0}, "on_each_pair's_order": {"agree": 3, "disagree": 0}}, "all methods": {"on_each_member's_sign": {"agree": 3, "disagree": 0}, "on_each_pair's_order": {"agree": 3, "disagree": 0}}, "rev-vdW-DF2 against r²SCAN+rVV10": {"on_each_member's_sign": {"agree": 3, "disagree": 0}, "on_each_pair's_order": {"agree": 3, "disagree": 0}, "mean_difference": -0.0567, "mean_absolute_difference_as_percent_of_the_mean_size": 4.0, "mean_absolute_difference_in_changes_between_members_as_percent_of_their_mean_size": 8.4}, "RPBE against r²SCAN+rVV10": {"on_each_member's_sign": {"agree": 3, "disagree": 0}, "on_each_pair's_order": {"agree": 3, "disagree": 0}, "mean_difference": -0.137, "mean_absolute_difference_as_percent_of_the_mean_size": 16.4, "mean_absolute_difference_in_changes_between_members_as_percent_of_their_mean_size": 32.2}}}]}